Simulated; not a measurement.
{"formula": "KInSe", "space_group": "Cmcm", "property": "effective masses", "method": {"name": "r²SCAN+rVV10 without spin–orbit coupling or phonons, as the bare bands' conductivity masses, averaged over each edge's carriers at 300 K", "program": "The DFT code and BoltzTraP2 26.3.1"}, "notes": ["A carrier's mass is the harmonic mean over directions.", "The distance to the next band is the least at one k-point, among the states within 0.1 eV of the edge.", "Coordinates of k are in the reciprocal axes of the conventional cell."], "caution": "Some of these results are doubtful; see the notes after them.", "values": {"electron_mass_mₑ": 0.13, "electron_masses_by_direction_mₑ": {"along c": 0.045, "along a": 1.1, "along b": 1.5}, "electron_density_of_states_mass_mₑ": 0.4, "effective_density_of_conduction_states_at_300_K_per_cm3": 6.4e+18, "conduction_bottom_at": "Γ", "distance_to_the_next_conduction_band_eV": 0.21, "hole_mass_mₑ": 0.11, "hole_masses_by_direction_mₑ": {"along c": 0.039, "along b": 1.3, "along a": 2.8}, "hole_density_of_states_mass_mₑ": 0.46, "effective_density_of_valence_states_at_300_K_per_cm3": 7.8e+18, "valence_top_at": "zone-boundary point k = (0, 1, 0)", "distance_to_the_next_valence_band_eV": 1.69}, "structure": {"cell": {"a": 4.001, "b": 17.696, "c": 5.226}, "sites": [["K", "4c", 0, 0.1736, 0.25], ["In", "4c", 0, 0.9662, 0.25], ["Se", "4c", 0, 0.3605, 0.25]], "relaxed_in": "r²SCAN+rVV10", "starting_structure": "a guess, made by putting other elements into another crystal's structure, and relaxing or resizing it with learned potentials"}, "ground_state": {"method": "r²SCAN+rVV10", "program": "dft", "energy_above_hull_meV_per_atom": 0, "magnetic_order": "none"}, "notes_on_the_results": {"notes": ["The gap of these bands, 0.25 eV, is well under HSE06's with spin–orbit coupling, 0.58, so a light band's mass is probably too light.", "The remaining notes are on the crystal's structure and ground state.", "In r²SCAN+rVV10, a gap as narrow as this crystal's is often half the real one, or less."], "on_the_method": {"known_error": "These bands' gap is far from HSE06's, which our tests don't cover, and a light band's mass can then be off by a factor of two or more."}}, "run_times": {"this_property": ["r²SCAN+rVV10 single point with band energies (6 atoms, 120 k-points, bands at 56 k-points): 7 s on 4 vCPUs (AMD EPYC).", "r²SCAN+rVV10 single point with band energies, 5 runs (6 atoms, 120 k-points): from 5 s (bands at 123 k-points) to 15 s (bands at 248 k-points) on 16 vCPUs, summing to 54 s.", "BoltzTraP2, band interpolation and Boltzmann transport (6 atoms, 3 bands, 654 irreducible k-points): 25 s on 4 vCPUs (Intel Xeon).", "Together these used 17 vCPU-minutes."]}}